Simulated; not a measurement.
{"property": "how strain changes a point defect's energies", "host": "monoclinic ZrO2", "formula": "ZrO2", "defect": "Ca on a site of Zr", "symbol": "Ca_Zr", "method": "Plane-wave PAW DFT, in a supercell of 144 sites with one k-point away from Γ, Gaussian smearing of 0.01 eV and no symmetry, at 0 K and without vibrations, dispersion or spin–orbit coupling. Each charge starts from its own lowest site, structure and spin, which a search of many sites, rebonded shapes and random moves had found in r²SCAN and HSE06, without strain and with an older build. HSE06 relaxed the atoms to 0.005 eV/Å without strain, and to 0.01 at each strain of the series. DD-r²SCAN and r²SCAN each moved the atoms again, without strain. Each method has its own lattice and elastic constants, and its cutoff's middle is 510 eV in HSE06, 570 eV in DD-r²SCAN and 570 eV in r²SCAN. DD-r²SCAN is a dielectric-dependent global hybrid on r²SCAN, whose 20.6% of exact exchange is the inverse of r²SCAN's optical permittivity. Each relaxed cell was searched for lower electronic states. A strained one starts from the unstrained structure and magnetic order, so another form may come lower under strain. Dipoles come from the stress less the perfect supercell's, averaged over the defect's own symmetry. Charged formation energies have Kumagai and Oba's correction, with r²SCAN's static permittivity and its slope in the strain. Their dipoles take the band edge's own slope, in place of the program's estimated offset.", "known_error": "Against measurements, and as a share of their mean size, HSE06 missed the volumes of 12 dopants in Si, Ge, GaAs and diamond by 20% on average, the pressure shifts of 16 levels in Si, Ge, GaAs and InP by 19%, and the traceless dipoles of 6 defects in Si and diamond by 26%, with every clear sign right. Most of those levels' shifts are largely the band's own. No other host was checked, and so no oxide or nitride.", "definitions": "Strain and stress are positive in tension. The conventional cell's a lies along x and its b in the plane of x and y, and tensors are listed as xx, yy, zz, yz, xz and xy. The elastic dipole is minus the formation energy's slope in the strain, with the atoms' chemical potentials fixed. The relaxation volume is that energy's slope in the pressure, where 1 Å³ is 6.24 meV/GPa. It's the crystal's change of volume at a fixed number of sites. An atom's listed neighbours are only its nearest, and may leave out bonds that are over about a tenth longer. A charged defect's values depend on where its electrons go, and have the Fermi level tied to the valence band's top unless they name the conduction band. Where a strain splits either edge, dipoles and slopes take its mean, while the series takes the highest valence state and the lowest conduction one. Under biaxial strain the crystal is a film on the named plane with a free face, and under uniaxial stress a bar along the named direction with free sides, both by linear elasticity. The values hold only for the printed form and its copies under the host's symmetry. Any form on an unlike site or along an unlike bond wasn't strained, though it can lie close in energy and have slopes of the other sign.", "notes": ["At the charge 0: The search had doubts of its own about this state, such as a rearranged host or a poor fit to a point charge."], "host_crystal": {"space_group": "P2_1/c", "a_b_c_Å": {"HSE06": [5.15, 5.197, 5.323], "DD-r²SCAN": [5.135, 5.199, 5.305], "r²SCAN": [5.153, 5.225, 5.33]}, "β_in_HSE06_degrees": 99.6, "volume_per_atom_Å3": {"HSE06": 11.71, "DD-r²SCAN": 11.65, "r²SCAN": 11.8}, "bulk_modulus_GPa": {"HSE06": 203, "DD-r²SCAN": 185, "r²SCAN": 176}, "elastic_constants_in_HSE06_GPa": {"C11": 344, "C12": 177, "C13": 107, "C15": 45, "C22": 393, "C23": 170, "C25": -6, "C33": 293, "C35": 1, "C44": 87, "C46": -10, "C55": 92, "C66": 130}, "band_gap_eV": {"HSE06": 5.3, "DD-r²SCAN": 6.02, "r²SCAN": 4.15}, "gap_under_pressure_meV_per_GPa": {"HSE06": -3.6, "DD-r²SCAN": 1.9, "r²SCAN": 0.8}, "dipole_to_add_per_unit_charge_for_the_conduction_band_in_HSE06_eV": [0.1, 3.7, -3.5, 0.0, -2.1, 0.0]}, "states": [{"charge": 0, "net_spin_μB": 0, "structure_in_HSE06": {"point_group_within_0.1_Å": "1", "in_words": "One Ca has 7 O at 2.21 to 2.37 Å, and lies 0.16 Å from a site of Zr, which in the perfect crystal has 7 neighbours at a mean 2.15 Å. One O lies between the sites, with 1 O at 1.44 Å, 1 Zr at 2.27 Å and 1 Ca at 2.29 Å. A site of O, which in the perfect crystal has 3 neighbours at a mean 2.08 Å, is empty, with 1 Zr at 2.15 Å, 1 Ca at 2.18 Å and 1 Zr at 2.32 Å from its middle. The host's other largest moves are O by 0.37 Å.", "nearest_atoms_Å": ["Ca 0.78 1.20 -0.01", "O -0.34 -0.71 -0.62", "O -0.28 0.14 -1.79", "Zr -2.23 -1.58 0.25", "O -1.18 2.17 -0.38", "O 1.51 2.65 1.49", "O 1.95 2.68 -1.31", "Zr 0.39 -1.18 2.71", "O 1.77 -0.07 1.67", "O 2.38 -0.13 -1.13"]}, "Bader_charges_and_volumes_in_HSE06": "Ca +1.59 e and 10.8 Å³; O -0.73 e and 12.1 Å³; the perfect host's O -1.36 e and 12.7 Å³; the perfect host's Zr +2.73 e and 9.8 Å³", "elastic_dipole_eV": {"HSE06": [11.3, 8.5, 4.0, 1.5, 6.8, -2.9], "DD-r²SCAN": [11.9, 8.0, 5.0, 1.6, 6.9, -3.1], "r²SCAN": [11.4, 7.7, 4.8, 1.5, 6.7, -3.2]}, "relaxation_volume_Å3": {"HSE06": 4.9, "DD-r²SCAN": 5.2, "r²SCAN": 5.3}, "slopes_of_the_formation_energy": {"meV_per_%_of_biaxial_strain": {"(0 0 1)": {"HSE06": -132, "DD-r²SCAN": -124, "r²SCAN": -118}}, "meV_per_%_of_strain_under_uniaxial_stress": {"[1 0 0]": {"HSE06": -39, "DD-r²SCAN": -44, "r²SCAN": -42}}}}, {"charge": -2, "net_spin_μB": 0, "structure_in_HSE06": {"point_group_within_0.1_Å": "1", "in_words": "One Ca has 7 O at 2.20 to 2.41 Å, and lies on a site of Zr, which in the perfect crystal has 7 neighbours at a mean 2.15 Å.", "nearest_atoms_Å": ["Ca 0.00 0.00 0.00", "O -1.86 1.11 -0.37", "O -1.24 -1.67 0.77", "O 0.74 1.53 1.51", "O -0.81 -0.76 -2.04", "O 1.21 1.60 -1.26", "O 1.68 -1.24 -1.08", "O 1.20 -1.17 1.73"]}, "Bader_charges_and_volumes_in_HSE06": "Ca +1.59 e and 10.5 Å³", "elastic_dipole_eV": {"HSE06": [16.5, 10.2, 4.4, -0.1, 0.4, 1.6], "DD-r²SCAN": [17.1, 9.9, 6.0, -0.1, 0.2, 1.6], "r²SCAN": [16.1, 9.1, 5.4, -0.1, 0.4, 1.4]}, "relaxation_volume_Å3": {"HSE06": 7.8, "DD-r²SCAN": 9.3, "r²SCAN": 9.1}, "relaxation_volume_with_the_Fermi_level_at_the_conduction_band_Å3": {"HSE06": 9.0, "DD-r²SCAN": 8.7, "r²SCAN": 8.8}, "slopes_of_the_formation_energy": {"meV_per_%_of_biaxial_strain": {"(0 0 1)": {"HSE06": -223, "DD-r²SCAN": -209, "r²SCAN": -197}}, "meV_per_%_of_strain_under_uniaxial_stress": {"[1 0 0]": {"HSE06": -117, "DD-r²SCAN": -125, "r²SCAN": -117}}}}], "levels": [{"transition": "(0/-2)", "above_the_valence_band_eV": {"HSE06": 1.28, "DD-r²SCAN": 1.58, "r²SCAN": 0.48}, "growth_of_its_distance_from_the_valence_band_meV_per_GPa": {"HSE06": 9, "DD-r²SCAN": 13, "r²SCAN": 12}, "growth_of_its_distance_from_the_conduction_band_meV_per_GPa": {"HSE06": -13, "DD-r²SCAN": -11, "r²SCAN": -11}}], "agreement_of_the_methods": "Each of the defect's volumes and slopes has 3 methods. Of the 9 that aren't close to zero, they agree on every sign, and their range is a median 11% of the largest size. They agree on the order of the charges' volumes.", "series_in_HSE06": {"hydrostatic_pressure": {"volume_change_%": [-1.5, 0.0, 1.5], "pressure_GPa": [2.91, 0.0, -3.05], "band_gap_eV": [5.294, 5.296, 5.311], "charge_0": {"change_in_formation_energy_meV": [100, 0, -95], "mean_distance_from_Ca_to_its_7_nearest_O_Å": [2.278, 2.29, 2.297]}, "charge_-2": {"change_in_formation_energy_meV": [163, 0, -142], "mean_distance_from_Ca_to_its_7_nearest_O_Å": [2.293, 2.306, 2.321]}, "(0/-2)_above_the_valence_band_eV": [1.316, 1.284, 1.261]}, "biaxial_strain_on_(0 0 1)": {"strain_%": [-2.0, -1.0, 0.0, 1.0, 2.0], "stress_GPa": [-8.19, -4.09, 0.0, 3.97, 7.74], "volume_change_per_unit_strain": 1.05, "band_gap_eV": [5.553, 5.396, 5.296, 5.226, 5.17], "rise_of_the_valence_top_beyond_its_mean_slope_meV": [-42, -12, 0, -10, -36], "charge_0": {"change_in_formation_energy_meV": [264, 130, 0, -136, -281], "mean_distance_from_Ca_to_its_7_nearest_O_Å": [2.273, 2.281, 2.29, 2.299, 2.307]}, "charge_-2": {"change_in_formation_energy_meV": [493, 243, 0, -211, -397], "mean_distance_from_Ca_to_its_7_nearest_O_Å": [2.285, 2.294, 2.306, 2.318, 2.33]}, "(0/-2)_above_the_valence_band_eV": [1.399, 1.341, 1.284, 1.247, 1.226]}, "uniaxial_stress_along_[1 0 0]": {"strain_%": [-1.0, 0.0, 1.0], "stress_GPa": [-2.3, 0.0, 2.43], "volume_change_per_unit_strain": 0.47, "band_gap_eV": [5.296, 5.296, 5.285], "charge_0": {"change_in_formation_energy_meV": [38, 0, -46], "mean_distance_from_Ca_to_its_7_nearest_O_Å": [2.288, 2.29, 2.286]}, "charge_-2": {"change_in_formation_energy_meV": [117, 0, -118], "mean_distance_from_Ca_to_its_7_nearest_O_Å": [2.303, 2.306, 2.309]}, "(0/-2)_above_the_valence_band_eV": [1.324, 1.284, 1.248]}}, "run_times": ["HSE06 relaxation and search for lower states of the perfect supercell, in the DFT code (144 atoms): 37 s on one H200.", "HSE06 relaxation and search for lower states, in the DFT code, 2 runs (144 atoms): 38 to 42 s each on one H100.", "HSE06 relaxations and searches for lower states under strain of the perfect supercell, in the DFT code, 2 runs (144 atoms): 54 to 107 s each on one H100.", "HSE06 relaxations and searches for lower states under strain of the perfect supercell, in the DFT code (144 atoms): 51 s on one H200.", "HSE06 relaxations and searches for lower states under strain, in the DFT code, 2 runs (144 atoms): 209 to 218 s each on one H100.", "DD-r²SCAN relaxation and search for lower states of the perfect supercell, in the DFT code (144 atoms): 49 s on one H200.", "DD-r²SCAN relaxation and search for lower states, in the DFT code, 2 runs (144 atoms): 45 to 46 s each on one H100.", "r²SCAN relaxation and search for lower states of the perfect supercell, in the DFT code (144 atoms): 147 s on 8 vCPUs (AMD EPYC).", "r²SCAN relaxation and search for lower states, in the DFT code, 2 runs (144 atoms): 216 to 258 s each on 8 vCPUs (AMD EPYC, Intel Xeon)."]}